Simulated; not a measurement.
{"reaction": "Ru(C2H5)Cp(CO)2 + SiH(OSiH3)3 → RuH(C2H5)(CO)2 + Si(OSiH3)3(cyclo[CHCHCHCHCH])", "site": "SiH(OSiH3)3 stands for a hydride. The surface is silica.", "what": "Exchange. It breaks Ru–C and Si–H, and makes Ru–H and Si–C.", "abbreviations": {"Cp": "cyclopentadienyl, C5H5"}, "about": "In area-selective deposition, unwanted growth often starts at a few sites or flaws of the surface that should stay bare. This is one first reaction at such a site, of a precursor, a fragment of one, an inhibitor, a co-reactant or a by-product. The second reactant is a small molecule that stands for one site of a surface, and its other groups only cap the bonds that would go on into the solid. It's free in the gas, so it lacks the solid's stiffness, crowding and neighbouring sites, and a cap that bends round and binds can set a value or a trend. Each molecule is taken as a monomer, though some dimerise, as many of Al's do. The entropies and rates are those of two free molecules, so they don't give a chance of sticking to a surface. The reaction was listed by rule, so the same pair may react faster in another way, and its molecules may never have been made. A complex may be held by a cap, and needn't be the lowest. Formulas show which atoms were joined at the start, and no multiple bonds.", "method": {"program": "PySCF 2.15.1, in Gaussian basis sets with density fitting. Elements beyond Kr have scalar-relativistic core potentials, and lighter ones no relativity.", "search": "The learned potential OrbMol-v2 searched each molecule's shapes, conformers and spins. It sought the path from random guesses with the bonds half made, and by drawing the free molecules together, and followed each saddle down on both sides. Isomers of one complex are taken to interconvert freely.", "structures": "The lowest few forms of each molecule and the lowest path's saddles were relaxed in ωB97X-D3(BJ), in def2-TZVP with def2-SVP on C and H. So were that path's intermediates, and the reactants' complex and the deepest one where the potential binds them by over 34 kJ/mol, in one whole spin. That functional also gave the harmonic vibrations (by finite differences), the dipoles, the Mayer bond orders and the Hirshfeld charges, whose free atoms are spherical, spin-restricted Hartree–Fock ones. A structure that is marked as repeated is ωB97X-V's instead, as are its vibrations.", "energies": "Single points on those structures in def2-TZVPD, with no counterpoise correction. ωB97M-V is the main method, and each molecule has the spin that is lowest in it. Open shells are unrestricted, and so is a singlet saddle, pair's complex or molecule with a partly filled d shell, where ωB97X-D3(BJ) finds that lower. Those states were tested for stability only in that functional, from which the others start. The d⁰ molecules of Cr, Ru and Os were tested too, unless a doubt says otherwise, but are taken as open shells only where all four functionals prefer that by 8 kJ/mol or more, since exact exchange favours it. Other singlet molecules are restricted and untested. r²SCAN has no exact exchange, and usually puts barriers too low. Spin–orbit coupling is left out, but for the levels of free O, OH and halogen atoms, which are from separate first-order PBE0 runs in our DFT code.", "thermal_terms": "Ideal gases at 1 bar, of rigid rotors with unscaled harmonic vibrations, each in one conformer. The entropy of modes under about 100 cm⁻¹ is damped by Grimme's formula. All the methods share these terms.", "rates": "Transition-state theory from the free reactants over each saddle, with Eckart's tunnelling. That is in series with their meeting, as hard spheres 5 Å across, and with the products' parting, by detailed balance with such a meeting (or for a single product, with its falling apart at kT/h). They're forward rates, in the limit of high pressure, with any complex in a steady state. An error of 10 kJ/mol changes one eightfold at 300 °C. The shared entropies' error can be tenfold too, and isn't in the spread."}, "known_errors": ["Against measurements on small molecules, ωB97M-V missed three of our five marks. Its reaction enthalpies are off by 7 kJ/mol on average (8%) in 27 cases with no transition metal, which passed, and by 20 (24%) in 14 with one, which missed. Its 16 rates of abstraction are off threefold on average, which passed. Its 12 other rates are off twentyfold, and their changes between like cases by 106%, which missed. The worst are its only two of transition metals: Ti(NMe2)4 with NH3 is ten million times too slow, for no known reason, and Fe(CO)4 with H2, which changes spin, 20,000 times too fast. Its 20 activation energies are off by 7 kJ/mol (42%), which missed. In that order CCSD(T), which lacks that Ti case, is off by 6%, 16%, elevenfold, eightfold and 21%. Four more cases have no calculated rate. Nearly all the rates are of silanes and germanes, and none is of Mo, W, Ru, Rh or Ir, nor of an exchange between centres, a silylation, an addition to an oxo or a transfer of O.", "In 47 random cases with a rate, most of them small, a separate search from other random starts gave one over ten times higher in 1 (2%), by 300,000 times, and over ten times lower in 2.", "DFT refines only the potential's lowest saddle for a stage, unless that fails. ", "No site's model was checked against a measurement on a surface. So a small difference between two sites may be chance."], "molecules": {"Ru(C2H5)Cp(CO)2": {"spin": "singlet", "reacting_bonds": ["Ru–C 2.25 Å, order 0.38; summed over that group's 5 donor atoms, 1.82"], "charges_e": ["Ru +0.33"], "dipole_D": 2.94, "symmetry_number": 1}, "SiH(OSiH3)3": {"spin": "singlet", "reacting_bonds": ["Si–H 1.47 Å, order 0.97"], "charges_e": ["Si +0.56"], "dipole_D": 0.9, "symmetry_number": 3}, "RuH(C2H5)(CO)2": {"repeated": "So it was repeated in ωB97X-V, which gave any structure and vibrations here. ", "spin": "singlet", "reacting_bonds": ["Ru–H 1.54 Å, order 0.92"], "charges_e": ["Ru +0.28"], "dipole_D": 3.07, "symmetry_number": 1}, "Si(OSiH3)3(cyclo[CHCHCHCHCH])": {"spin": "singlet", "reacting_bonds": ["Si–C 1.87 Å, order 0.98"], "charges_e": ["Si +0.56"], "dipole_D": 0.71, "symmetry_number": 1}}, "reaction_enthalpy_at_298_K_kJ_mol": {"ωB97M-V": 153.4, "PW6B95-D3(BJ)": 157.4, "PBE0-D3(BJ)": 147.8, "r²SCAN-D4": 145.5, "range": "11.9 kJ/mol, 8% of their mean size", "signs": "agree"}, "of_which_zero_point_kJ_mol": -8.8, "reaction_entropy_at_298_K_J_mol_K": 14.2, "ωB97M-V_reaction_free_energy_at_1_bar_kJ_mol": {"100 °C": 147.9, "200 °C": 146.0, "300 °C": 144.0, "400 °C": 141.9}, "paths": [{"whole_spin": "singlet", "tries": 224, "path": "The lowest found. A lower one may exist.", "stages": [{"saddle_between": "the reactants' complex and the products' complex, by descents in DFT", "imaginary_mode_cm-1": "85i", "enthalpy_over_the_free_reactants_at_298_K_kJ_mol": {"ωB97M-V": 177.3, "PW6B95-D3(BJ)": 174.1, "PBE0-D3(BJ)": 169.3, "r²SCAN-D4": 168.7, "range": "8.6 kJ/mol, 5% of their mean size", "signs": "agree"}, "of_which_zero_point_kJ_mol": 0.8, "entropy_at_298_K_J_mol_K": -222.2, "parting": ["Ru–C 2.37 Å, order 0.30; summed over that group's 5 donor atoms, 0.94", "Si–H 1.71 Å, order 0.39"], "forming": ["Ru–H 1.70 Å, order 0.47", "Si–C 1.93 Å, order 0.89"], "other_bonds_between_the_two": ["Ru–Si 3.16 Å, order 0.13"], "charge_on_the_first_reactants_atoms_e": 0.27, "structure_Å": "Ru 0.00 0.00 0.00; C 1.70 -1.21 -0.19; H 2.57 -0.64 -0.55; H 1.95 -1.55 0.83; C 1.46 -2.41 -1.09; H 0.70 -3.09 -0.67; H 1.12 -2.12 -2.10; H 2.38 -3.00 -1.21; C -2.34 -1.48 1.02; H -3.21 -2.10 1.28; C -2.66 -0.03 0.95; H -3.03 0.55 1.80; C -2.45 0.46 -0.32; H -2.65 1.47 -0.67; C -1.97 -0.65 -1.15; H -1.81 -0.61 -2.23; C -1.81 -1.76 -0.35; H -1.49 -2.75 -0.69; C 0.47 0.69 -1.71; O 0.83 1.09 -2.72; C 1.07 1.28 0.79; O 1.73 2.09 1.26; Si 1.47 -0.65 3.80; H 0.80 0.67 3.88; H 1.98 -1.03 5.14; H 2.62 -0.53 2.87; O 0.44 -1.80 3.29; Si -0.99 -1.87 2.35; H -0.16 -0.59 1.59; O -0.76 -3.43 1.85; Si 0.44 -4.47 2.27; H 0.18 -5.74 1.54; H 0.44 -4.76 3.73; H 1.78 -3.96 1.86; O -2.03 -1.58 3.61; Si -1.74 -1.73 5.23; H -0.80 -0.69 5.71; H -1.19 -3.07 5.56; H -3.04 -1.55 5.92"}], "lowest_complexes_found": [{"what": "the products' complex", "enthalpy_over_the_free_reactants_at_298_K_kJ_mol": {"ωB97M-V": 65.6, "PW6B95-D3(BJ)": 80.6, "PBE0-D3(BJ)": 68.0, "r²SCAN-D4": 67.0, "range": "15.0 kJ/mol, 21% of their mean size", "signs": "agree"}, "entropy_at_298_K_J_mol_K": -214.9, "parting": ["Ru–C 2.40 Å, order 0.39; summed over that group's 5 donor atoms, 0.81", "Si–H 4.15 Å, order 0.00"], "forming": ["Ru–H 1.59 Å, order 0.85", "Si–C 1.86 Å, order 1.05"], "other_bonds_between_the_two": ["Ru–O 2.22 Å, order 0.15"], "charge_on_the_first_reactants_atoms_e": -0.04}]}], "rates": {"°C": [100, 200, 300, 400], "log10_rate_constant_cm3_per_molecule_and_s": {"ωB97M-V": [-42.8, -37.4, -33.8, -31.2], "PW6B95-D3(BJ)": [-42.4, -37.0, -33.5, -30.9], "PBE0-D3(BJ)": [-41.7, -36.5, -33.0, -30.6], "r²SCAN-D4": [-41.6, -36.4, -33.0, -30.5], "range": [1.2, 1.0, 0.8, 0.7]}, "ωB97M-V_log10_chance_per_collision": [-33.2, -27.8, -24.2, -21.7], "ωB97M-V_limited_at_300_°C_by": "a saddle", "ωB97M-V_tunnelling_factor_at_the_highest_saddle": [1.0, 1.0, 1.0, 1.0]}, "run_times": ["search over shapes, conformers and spins, with the learned potential OrbMol-v2, 3 runs (13 to 22 atoms): 57 to 219 s each on 4 vCPUs (AMD EPYC).", "ωB97X-D3(BJ) relaxations and vibrations, and single points in four functionals, in PySCF, 3 runs (13 to 22 atoms): 818 to 4,046 s each on 8 vCPUs (AMD EPYC).", "search over shapes, conformers and spins, with the learned potential OrbMol-v2 (26 atoms): 172 s on 16 vCPUs (AMD EPYC).", "ωB97X-D3(BJ) relaxations and vibrations, and single points in four functionals, in PySCF (26 atoms): 2,479 s on 16 vCPUs (AMD EPYC).", "search for a reaction's path, with the learned potential OrbMol-v2, 2 runs (39 atoms): 3,205 to 4,973 s each on 16 vCPUs (AMD EPYC).", "ωB97X-D3(BJ) saddle search and vibrations, and single points in four functionals, in PySCF (39 atoms): 38,327 s on 32 vCPUs (AMD EPYC).", "ωB97X-D3(BJ) relaxation of a complex, its vibrations, and single points in four functionals, in PySCF (39 atoms): 13,711 s on 32 vCPUs (Intel Xeon).", "ωB97X-V relaxations and vibrations, and single points in four functionals, in PySCF (13 atoms): 1,012 s on 16 vCPUs (AMD EPYC)."]}